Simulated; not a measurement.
{"formula": "LaPd8P2", "space_group": "C2/m", "property": "orbital make-up of the electronic states", "method": {"name": "r²SCAN, with Löwdin's projections of the states", "program": "our DFT code", "known_error": "In our tests on 61 crystals, our DFT code and VASP agreed within 0.05 eV on a centre and 1 point on a share nine times in ten, but another choice of orbitals often changes a share by 10 to 60% of itself, and typically moves a centre by 0.1 eV, or by 0.3 for an early metal's d and 0.7 for a metal's p."}, "notes": ["Our DFT code projects the states on free atoms' orbitals, made orthogonal by Löwdin's method, and our own script averages over energy, so counts and shares are approximate.", "A shell's centre is the mean energy of the middle 80% of its filled states, over all its element's atoms, and its marks are the means around their 10% and 90% points. Its count includes its share of the bonds, so a formally empty shell has one too.", "Energies are from the Fermi level, and states are counted down to −12 eV, or −17 for La 5d and P 3p. A shell may have gaps between its marks, so its centre is a mean and needn't be a level. Weight in a distant band can pull a mark far out, and the centre too.", "Densities of states are of both spins, and are converged to about 5%, except beside narrow peaks and in dips. Those at the Fermi level are averaged over about 0.1 eV, so beside a steep edge they take in its tail.", "The rest of the states lies in shells that aren't named, such as most elements' outer s, or in no orbital, as between the atoms. Most metals' empty p shells aren't projected on, so their neighbours' counts and shares take in part of that weight.", "The d shell of La is wide enough to take in part of the neighbours' states, so its weight in the filled states and at the Fermi level can be too high.", "The f shell of La is empty in the free atom, so its count is mixed in from other states, and its weight in the filled states and at the Fermi level depends much on the projection."], "values": {"filled_shells": {"La 5d": {"electrons_per_atom": 2.0, "centre_eV": -3.03, "lower_mark_eV": -7.2, "upper_mark_eV": -0.6}, "La 4f": {"electrons_per_atom": 0.2, "centre_eV": -2.11, "lower_mark_eV": -4.7, "upper_mark_eV": -0.4}, "Pd 4d": {"electrons_per_atom": 9.2, "centre_eV": -3.12, "lower_mark_eV": -5.2, "upper_mark_eV": -1.3}, "P 3p": {"electrons_per_atom": 3.4, "centre_eV": -5.09, "lower_mark_eV": -6.7, "upper_mark_eV": -0.9}}, "states_at_the_fermi_level_per_eV_per_atom": 0.38, "mean_states_per_eV_per_atom_in_ranges_from_the_fermi_level": {"−1.5 to 0 eV": 0.69, "−0.3 to 0 eV": 0.4, "0 to 0.3 eV": 0.38, "0 to 1.5 eV": 0.41}, "shares_at_the_fermi_level_percent": {"Pd 4d": 53, "P 3p": 20, "La 5d": 9, "La 4f": 1, "the rest": 17}, "states_at_the_fermi_level_per_eV_per_atom_of_its_element": {"La 5d": 0.36, "La 4f": 0.049, "Pd 4d": 0.28, "P 3p": 0.41}}, "structure": {"cell": {"a": 11.889, "b": 4.09, "c": 9.321, "beta": 127.86}, "sites": [["La", "2a", 0, 0, 0], ["Pd", "4i", 0.0286, 0, 0.3733], ["Pd", "4i", 0.2616, 0, 0.9046], ["Pd", "4i", 0.321, 0, 0.6496], ["Pd", "4i", 0.34, 0, 0.3589], ["P", "4i", 0.4375, 0, 0.2118]], "relaxed_in": "r²SCAN", "starting_structure": "a guess, made by putting other elements into a known structure and scaling its cell"}, "ground_state": {"method": "r²SCAN", "program": "our DFT code", "energy_above_hull_meV_per_atom": 0, "magnetic_order": "none"}, "notes_on_the_results": {"notes": ["Within 1.5 eV of the Fermi level the density of states, per eV and atom and averaged over about 0.1 eV, is highest (1.49) at the lower end of that range. Within 1.5 eV of the Fermi level it is lowest (0.38) at +0.05 eV."]}, "run_times": {"this_property": ["Our DFT code, r²SCAN single point with density of states (11 atoms, 10×10×10 k-mesh, 18×18×18 k-mesh for the density of states): 2.4 min on 16 vCPUs (AMD EPYC)."]}}